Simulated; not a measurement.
{"formula": "LaY3O6", "space_group": "C2", "property": "phonon spectrum", "method": {"name": "harmonic phonons by finite displacements in r²SCAN", "program": "The DFT code for the forces and phonopy 4.13 for the interpolation, with our own scripts for the force constants and sums", "known_error": "In our tests of r²SCAN on insulators without moments, the highest optical frequency at Γ, without any longitudinal shift, was typically 1.3% from the measured one (91 crystals) and the entropy at 298 K 1.2% (62), with nine in ten within about 6 and 4%, but one soft polar mode was 30% too low."}, "notes": ["The force constants are from frozen waves at 6 distinct wavevectors, on a superlattice that is at least 18 Å across.", "The LO–TO splitting is from Born charges and ε∞ found by perturbation theory with r²SCAN.", "The optical frequencies at Γ are without the shift of the longitudinal modes.", "The sums over the modes are given whether or not the crystal survives to each temperature, and leave out anharmonicity and thermal expansion.", "An instability between the calculated wavevectors could be missed, as could a weak one to a uniform strain.", "The Debye temperature is that of a Debye spectrum with the same mean frequency, and can lie far from the usual one, which rests on the sound waves.", "The dispersion's lines are in the reciprocal axes of the conventional cell, and run from Γ up to the wave that doubles the primitive cell. A point with * is interpolated, which is least sure for the lowest branches, and can make a real mode imaginary. At ζ = 0 the longitudinal modes have their shift for that direction. Only the lowest and the highest modes are listed, and … stands for the rest.", "Wavevectors q are in the reciprocal axes of the conventional cell.", "The remaining notes are on the crystal's structure and ground state.", "The gap in r²SCAN is typically 20 to 30% too narrow, by our tests."], "values": {"has_imaginary_modes": false, "highest_frequency_cm-1": 603, "optical_frequencies_at_gamma_cm-1": [90, 98, 103, 104, 107, 112, 116, 117, 118, 118, 122, 131, 136, 138, 146, 147, 151, 151, 154, 155, 157, 160, 164, 171, 173, 174, 179, 186, 186, 190, 200, 207, 212, 213, 215, 218, 222, 223, 225, 229, 229, 234, 265, 267, 269, 273, 276, 279, 285, 285, 289, 293, 294, 295, 297, 300, 300, 301, 303, 306, 308, 309, 315, 317, 319, 321, 325, 328, 329, 330, 332, 333, 333, 339, 342, 346, 347, 355, 358, 358, 360, 366, 366, 371, 380, 384, 387, 389, 396, 408, 410, 410, 413, 418, 421, 428, 431, 434, 437, 447, 456, 461, 498, 503, 513, 514, 536, 540, 540, 541, 550, 552, 563, 569, 572, 574, 577], "highest_longitudinal_frequency_at_gamma_cm-1": 603, "frequencies_at_zone_boundary_cm-1": {"q = (1, 0, 1/2)": [61, 63, 72, 78, 92, 94, 100, 102, 104, 114, 118, 121, 124, 126, 128, 132, 134, 138, 139, 145, 148, 152, 153, 154, 155, 158, 162, 164, 171, 175, 183, 186, 193, 198, 204, 205, 212, 218, 229, 229, 236, 238, 247, 247, 248, 253, 258, 260, 266, 268, 276, 280, 280, 284, 285, 287, 288, 289, 293, 298, 298, 302, 305, 310, 315, 317, 319, 321, 325, 330, 330, 331, 333, 335, 337, 346, 346, 351, 353, 355, 356, 360, 361, 371, 371, 374, 375, 380, 385, 386, 390, 392, 404, 415, 420, 422, 426, 428, 430, 433, 434, 445, 457, 460, 506, 506, 516, 517, 528, 528, 543, 547, 548, 552, 554, 561, 575, 581, 582, 590], "q = (1/2, 1/2, 0)": [61, 64, 75, 75, 84, 95, 102, 107, 110, 115, 115, 120, 125, 126, 128, 131, 133, 137, 140, 145, 148, 149, 151, 155, 156, 158, 162, 167, 171, 177, 181, 189, 196, 199, 203, 207, 211, 215, 229, 232, 233, 238, 244, 246, 250, 252, 256, 261, 269, 273, 276, 278, 280, 284, 286, 289, 290, 292, 296, 299, 300, 303, 303, 307, 310, 311, 316, 319, 323, 327, 331, 332, 335, 339, 342, 343, 348, 349, 353, 354, 356, 359, 360, 366, 374, 375, 378, 380, 383, 387, 390, 396, 411, 412, 418, 421, 425, 427, 430, 435, 442, 445, 453, 458, 505, 507, 513, 518, 528, 534, 538, 539, 550, 553, 558, 560, 575, 576, 589, 591], "q = (0, 0, 1/2)": [62, 63, 73, 77, 85, 97, 102, 106, 110, 112, 116, 118, 122, 126, 128, 129, 135, 139, 141, 146, 146, 149, 151, 153, 158, 160, 166, 168, 168, 172, 184, 185, 195, 195, 201, 208, 211, 220, 229, 232, 233, 236, 244, 246, 250, 253, 255, 260, 262, 276, 276, 280, 282, 284, 286, 287, 290, 292, 294, 294, 298, 304, 306, 308, 313, 316, 320, 321, 327, 328, 330, 331, 333, 336, 339, 341, 344, 347, 355, 355, 356, 360, 361, 368, 371, 374, 376, 377, 389, 389, 390, 393, 409, 413, 418, 420, 423, 426, 437, 438, 440, 445, 446, 461, 503, 511, 513, 519, 522, 532, 544, 547, 552, 553, 554, 556, 577, 579, 585, 587], "q = (1/2, 1/2, 1/2)": [62, 63, 72, 77, 89, 93, 102, 109, 112, 112, 116, 116, 121, 122, 125, 132, 136, 138, 142, 145, 150, 151, 152, 153, 155, 160, 161, 168, 174, 176, 180, 181, 194, 200, 205, 208, 211, 214, 227, 231, 236, 241, 247, 248, 249, 253, 254, 257, 266, 268, 275, 278, 279, 283, 284, 287, 291, 294, 297, 299, 300, 302, 306, 309, 311, 315, 320, 321, 323, 324, 326, 331, 335, 340, 341, 342, 347, 352, 353, 355, 360, 361, 364, 369, 371, 376, 376, 378, 380, 384, 386, 391, 410, 414, 419, 421, 424, 429, 430, 437, 439, 448, 451, 459, 504, 506, 515, 519, 528, 531, 540, 542, 546, 552, 557, 563, 574, 577, 588, 590], "q = (1, 0, 0)": [77, 84, 84, 86, 87, 100, 102, 103, 104, 106, 110, 112, 112, 115, 116, 124, 127, 130, 131, 132, 156, 158, 160, 164, 165, 170, 172, 172, 175, 179, 180, 186, 191, 192, 206, 216, 216, 220, 222, 223, 231, 236, 242, 245, 249, 251, 254, 256, 260, 262, 270, 274, 275, 276, 279, 280, 287, 288, 296, 297, 300, 303, 305, 308, 311, 313, 316, 318, 318, 324, 333, 333, 335, 336, 342, 344, 345, 347, 353, 354, 357, 364, 365, 368, 369, 371, 381, 386, 389, 393, 400, 404, 407, 409, 414, 421, 427, 430, 433, 438, 441, 442, 450, 463, 496, 500, 504, 530, 530, 534, 538, 545, 545, 550, 565, 565, 571, 586, 588, 596]}, "dispersion_cm-1": {"(ζ, 0, 0)": {"ζ = 0": [0, 0, 0, 90, 98, 103, 104, 107, 112, 116, 117, 118, 118, 122, 131, 136, 138, "…", 567, 572, 574, 577, 595], "ζ = 1/2*": [50, 52, 89, 90, 95, 97, 100, 102, 107, 111, 112, 115, 118, 122, 126, "…", 568, 572, 576, 589, 592], "ζ = 1": [77, 84, 85, 86, 87, 100, 102, 103, 104, 106, 110, 112, 112, 115, 116, "…", 565, 571, 586, 588, 596]}, "(0, ζ, 0)": {"ζ = 0": [0, 0, 0, 90, 98, 103, 104, 107, 112, 116, 117, 118, 118, 122, 131, 136, 138, "…", 569, 572, 574, 576, 603], "ζ = 1/2*": [52, 52, 85, 91, 93, 98, 99, 104, 108, 112, 112, 115, 116, 119, 129, "…", 565, 574, 579, 583, 599], "ζ = 1": [77, 84, 85, 86, 87, 100, 102, 103, 104, 106, 110, 112, 112, 115, 116, "…", 565, 571, 586, 588, 596]}, "(0, 0, ζ)": {"ζ = 0": [0, 0, 0, 90, 98, 103, 104, 107, 112, 116, 117, 118, 118, 122, 131, 136, 138, 146, "…", 568, 570, 574, 577, 594], "ζ = 1/4*": [33, 38, 66, 85, 92, 99, 102, 105, 109, 114, 118, 120, 122, 124, 129, "…", 561, 574, 578, 581, 592], "ζ = 1/2": [62, 63, 73, 77, 85, 97, 102, 106, 110, 112, 116, 118, 122, 126, 128, "…", 556, 577, 579, 585, 587]}}, "density_of_states": {"bin_width_cm-1": 40, "percent_of_modes": [0, 2, 7, 11, 8, 7, 8, 12, 12, 9, 7, 3, 3, 6, 4, 0]}, "mean_frequency_cm-1": 302, "mean_frequency_by_element_cm-1": {"La": 151, "Y": 192, "O": 381}, "debye_temperature_of_the_mean_frequency_K": 578, "widest_gap_cm-1": 33, "branch_groups": [{"branches": 104, "range_cm-1": [0, 463], "kinetic_energy_percent": {"O": 55, "Y": 34, "La": 11}}, {"branches": 16, "range_cm-1": [496, 603], "kinetic_energy_percent": {"O": 95}}], "zero_point_energy_meV_per_atom": 56.1, "vibrational_free_energy_meV_per_atom": {"50 K": 56, "100 K": 54, "200 K": 45, "298 K": 27, "600 K": -66, "1000 K": -247}, "vibrational_entropy_J_per_K_mol_atoms": {"50 K": 1.1, "100 K": 4.9, "200 K": 13.7, "298 K": 21.3, "600 K": 36.9, "1000 K": 49.3}, "isochoric_heat_capacity_J_per_K_mol_atoms": {"50 K": 2.8, "100 K": 8.6, "200 K": 16.9, "298 K": 20.6, "600 K": 23.7, "1000 K": 24.5}, "isochoric_specific_heat_at_298_K_J_per_g_K": 0.41, "mean_on_site_force_constant_N_per_m": {"La": 236, "Y": 231, "O": 148}, "rms_displacement_along_one_axis_at_298_K_Å": {"La": 0.067, "Y": 0.066, "O": 0.079}, "rms_displacement_along_one_axis_at_0_K_Å": {"La": 0.032, "Y": 0.035, "O": 0.056}, "rms_displacement_by_axis_at_298_K_Å": {"La": {"a": 0.066, "b": 0.067, "c": 0.067}, "Y": {"a": 0.066, "b": 0.065, "c": 0.066}, "O": {"a": 0.079, "b": 0.079, "c": 0.079}}}, "structure": {"cell": {"a": 15.293, "b": 10.789, "c": 10.785, "beta": 134.85}, "sites": [["La", "2a", 0, 0, 0], ["La", "2a", 0, 0.4939, 0], ["La", "4c", 0.03, 0.7764, 0.2831], ["Y", "2b", 0, 0.0609, 0.5], ["Y", "2b", 0, 0.5543, 0.5], ["Y", "4c", 0.0344, 0.2758, 0.7812], ["Y", "4c", 0.2415, 0.2789, 0.7386], ["Y", "4c", 0.2485, 0.5261, 0.9667], ["Y", "4c", 0.2487, 0.0262, 0.5339], ["Y", "4c", 0.2497, 0.2742, 0.249], ["O", "4c", 0.1056, 0.4049, 0.7045], ["O", "4c", 0.114, 0.1517, 0.0087], ["O", "4c", 0.1152, 0.1755, 0.4747], ["O", "4c", 0.1156, 0.9096, 0.5266], ["O", "4c", 0.1232, 0.3699, 0.2684], ["O", "4c", 0.1227, 0.6482, 0.2189], ["O", "4c", 0.123, 0.6698, 0.7568], ["O", "4c", 0.1317, 0.8761, 0.993], ["O", "4c", 0.1519, 0.1361, 0.7811], ["O", "4c", 0.1534, 0.6302, 0.5256], ["O", "4c", 0.1565, 0.4112, 0.0219], ["O", "4c", 0.1591, 0.9171, 0.2917]], "relaxed_in": "r²SCAN", "starting_structure": "a guess, made by putting other elements into another crystal's structure, and relaxing or resizing it with learned potentials"}, "ground_state": {"method": "r²SCAN", "program": "dft", "energy_above_hull_meV_per_atom": 22, "magnetic_order": "none"}, "notes_on_the_results": {"notes": ["The zone's boundary is listed only where a wave doubles the cell. The softest mode there has 48% of its kinetic energy on La, 38% on Y and 14% on O. La moves furthest."]}, "run_times": {"this_property": ["r²SCAN single point, 549 runs: from 15 s (40 atoms, 32 k-points) to 2.8 min (80 atoms, 16 k-points) on 16 vCPUs, summing to 9.4 h.", "r²SCAN DFPT permittivity and Born charges with their ground state (40 atoms, 24 k-points, further k-points of its own for the field's response): 84 s on 16 vCPUs (Intel Xeon).", "phonopy, phonon spectrum and thermal properties from given force constants (40 atoms): 13 s on 4 vCPUs (AMD EPYC).", "phonopy, phonon density of states from given force constants (40 atoms): 4 s on 4 vCPUs (AMD EPYC).", "phonopy, phonon dispersion from given force constants (40 atoms): 2 s on 4 vCPUs (AMD EPYC).", "Together these used 151 vCPU-hours."]}}